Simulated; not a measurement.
{"formula": "Nb5MnRu10B4", "space_group": "P4/m", "property": "Bader charges", "method": {"name": "r²SCAN, with Bader's analysis of the density", "program": "our DFT code", "known_error": "In our tests on over 100 crystals, our DFT code's and VASP's mean charges of an element differed by 0.01 e in the median, and by about 0.3 e at most, in perchlorates, where our DFT code's match a calculation with all the electrons."}, "notes": ["Sites are numbered by element in the order of the structure's list, and are given only where an element's atoms differ by 0.05 e or more.", "A Bader charge is not an oxidation state: in a salt it's usually smaller, and in an alloy it also counts how the atoms share the space.", "Our own script averages the atoms' charges, and gives any maximum of the density on a bond between two like atoms of a non-metal or metalloid to those atoms.", "Electrons between the atoms, as in an electride, count as an atom's unless the density has a maximum there.", "The remaining notes are on the crystal's structure and ground state.", "A non-collinear magnetic order, of which none was calculated, may be lower.", "r²SCAN can give a metal moments that are too large, or that the real one lacks, and can choose the wrong order."], "values": {"mean_charges_e": {"Nb": 1.35, "Mn": 0.64, "Ru": -0.63, "B": -0.28}, "charges_of_unlike_sites_e": {"Nb1": 1.24, "Nb2": 1.37, "Ru1": -0.45, "Ru2": -0.72, "Ru3": -0.62}, "mean_basin_volumes_Å3": {"Nb": 12.7, "Mn": 10.4, "Ru": 15.8, "B": 7.2}}, "structure": {"cell": {"a": 9.321, "c": 3}, "sites": [["Nb", "1a", 0, 0, 0], ["Nb", "4j", 0.1791, 0.3258, 0], ["Mn", "1c", 0.5, 0.5, 0], ["Ru", "2f", 0, 0.5, 0.5], ["Ru", "4k", 0.0722, 0.781, 0.5], ["Ru", "4k", 0.2848, 0.5701, 0.5], ["B", "4j", 0.128, 0.618, 0]], "relaxed_in": "r²SCAN", "starting_structure": "a guess, made by putting other elements into another crystal's structure, and relaxing or resizing it with learned potentials"}, "ground_state": {"method": "r²SCAN", "program": "our DFT code", "energy_above_hull_meV_per_atom": 0, "magnetic_order": "ferromagnetic"}, "run_times": {"this_property": ["Our DFT code, r²SCAN single point with Bader charges (20 atoms, 384 k-points, spin-polarised): 54 s on 16 vCPUs (AMD EPYC)."]}}